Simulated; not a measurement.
{"series": "Pairs of Si on a site of Al with a defect on a site of O in α-Al2O3, at the charge 0", "what_changes": "the partner", "about": "These values are gathered from the members' own records, and the series may have further members that aren't given here. A pair of members is compared in the methods that have both. The methods disagree on it if two put it in opposite orders, each by more than any stated margin, and it's otherwise too close to tell if one is within that margin. Signs are counted likewise. A percentage is null where the mean size is within the margin. Agreement between methods doesn't show that they're right.", "quantities": [{"quantity": "the relaxation volume, in Å³", "methods_and_checks": ["Plane-wave PAW DFT, from supercells' stresses, with each method on its own lattice. Against measurements, and as a share of their mean size, HSE06 missed the volumes of 12 dopants in Si, Ge, GaAs and diamond by 20% on average, the pressure shifts of 16 levels in Si, Ge, GaAs and InP by 19%, and the traceless dipoles of 6 defects in Si and diamond by 26%, with every clear sign right. Most of those levels' shifts are largely the band's own. No other host was checked, and so no oxide or nitride."], "members": [{"member": "C on a site of O", "HSE06": 2.7, "DD-r²SCAN": 2.7, "r²SCAN": 2.8}, {"member": "Cl on a site of O", "HSE06": 19.0, "DD-r²SCAN": 18.7, "r²SCAN": 19.1}, {"member": "N on a site of O", "HSE06": -0.9, "DD-r²SCAN": -0.9, "r²SCAN": -0.8}], "agreement": {"margin": 0.7, "all methods": {"on_each_member's_sign": {"agree": 3, "disagree": 0}, "on_each_pair's_order": {"agree": 3, "disagree": 0}}, "DD-r²SCAN against HSE06": {"on_each_member's_sign": {"agree": 3, "disagree": 0}, "on_each_pair's_order": {"agree": 3, "disagree": 0}, "mean_difference": -0.1, "mean_absolute_difference_as_percent_of_the_mean_size": 1.3, "mean_absolute_difference_in_changes_between_members_as_percent_of_their_mean_size": 1.5}, "r²SCAN against HSE06": {"on_each_member's_sign": {"agree": 3, "disagree": 0}, "on_each_pair's_order": {"agree": 3, "disagree": 0}, "mean_difference": 0.1, "mean_absolute_difference_as_percent_of_the_mean_size": 1.3, "mean_absolute_difference_in_changes_between_members_as_percent_of_their_mean_size": 0.0}}}]}